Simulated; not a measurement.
{"material": "amorphous Si₇₈Mg₂₂ oxide", "family": "silicate, aluminate and oxynitride glasses", "design": {"Al": 0, "Mg": 22, "Sr": 0, "La": 0, "Y": 0, "Sc": 0, "Ta": 0, "Ti": 0, "nitrogen": 0}, "nominal_atomic_percent": {"Si": 28.06, "Mg": 7.91, "O": 64.03}, "method": "One small cell of this glass, which a learned potential quenched from the melt. r²SCAN in the DFT code relaxed the atoms without spin, in a cell whose volume the potential had set, and HSE06 was run on the result. A gap lies between a cell's highest filled and lowest empty levels at Γ, so tail and defect states count. The formation energy is from the elements' crystals and O₂ and N₂ molecules, with no correction. The quench is many orders of magnitude faster than any real melt's, and the glass has no hydrogen or pores, so a deposited film may be denser or lighter. This composition may crystallise or unmix when it is really melted.", "check_against_measurements": "None of these values has been checked against measurements.", "atoms_in_the_cell": {"Mg": 6, "O": 50, "Si": 22}, "shows_crystalline_order": false, "formation_energy_ev_per_atom": -2.9, "r2scan_gap_ev": 4.364, "hse06_gap_ev": 5.451, "relaxation": {"converged": true, "steps": 7, "energy_change_ev": -0.1, "largest_force_left_ev_per_angstrom": 0.021}, "structure_from_the_learned_potential": {"cubic_cell_side_angstrom": 10.408, "positions_angstrom": {"Mg": [[3.704, 2.07, 4.858], [8.667, 0.927, 8.44], [2.245, 4.205, 3.57], [10.393, 3.387, 8.137], [7.776, 3.96, 6.51], [7.166, 0.98, 5.015]], "O": [[9.977, 9.256, 2.248], [6.212, 1.698, 9.67], [8.277, 2.694, 5.073], [3.816, 5.168, 7.532], [3.263, 10.374, 2.242], [3.342, 1.108, 6.401], [10.38, 1.668, 9.098], [9.571, 4.639, 6.797], [0.544, 9.866, 10.345], [5.468, 1.653, 4.045], [0.283, 3.791, 4.497], [9.345, 7.891, 0.082], [1.87, 1.622, 0.665], [8.014, 0.057, 6.797], [5.176, 9.52, 10.028], [9.588, 6.081, 4.565], [9.811, 9.05, 4.835], [7.858, 10.304, 3.646], [1.523, 5.629, 5.912], [7.458, 7.807, 5.922], [3.318, 3.941, 5.239], [4.362, 9.495, 4.586], [4.313, 2.258, 1.607], [6.393, 5.488, 6.946], [7.762, 10.094, 10.065], [6.615, 3.203, 2.327], [7.812, 8.269, 8.345], [2.393, 2.265, 3.266], [7.948, 2.848, 8.144], [4.01, 7.3, 0.728], [1.375, 7.615, 1.065], [8.355, 5.19, 2.323], [4.891, 7.233, 5.721], [6.735, 7.674, 0.317], [5.721, 9.414, 6.904], [3.078, 7.863, 3.057], [0.884, 10.362, 6.655], [8.013, 3.536, 0.228], [2.34, 0.409, 8.771], [6.956, 5.742, 4.476], [10.38, 1.208, 4.476], [5.875, 4.306, 9.136], [1.739, 3.578, 7.51], [3.143, 8.982, 6.943], [2.539, 5.47, 2.191], [8.151, 7.699, 3.14], [9.23, 2.746, 2.563], [6.237, 0.609, 1.632], [1.813, 9.803, 4.297], [5.158, 6.947, 8.84]], "Si": [[3.133, 9.383, 3.517], [2.458, 0.08, 7.193], [1.185, 0.839, 9.815], [2.738, 6.973, 1.74], [5.662, 1.903, 2.461], [5.181, 7.861, 10.205], [5.241, 5.47, 8.18], [7.946, 8.424, 9.943], [6.38, 6.614, 5.716], [8.071, 3.663, 1.855], [9.608, 2.566, 4.147], [6.976, 3.136, 9.431], [4.475, 8.796, 6.056], [2.883, 1.538, 1.928], [8.288, 6.183, 3.592], [7.31, 9.03, 6.991], [0.15, 8.644, 0.887], [6.245, 0.278, 0.07], [8.88, 9.124, 3.467], [0.489, 10.209, 5.09], [0.032, 5.097, 5.523], [2.631, 4.516, 6.593]]}}, "structure_relaxed_by_dft": {"cubic_cell_side_angstrom": 10.408, "positions_angstrom": {"Mg": [[3.657, 2.052, 4.847], [8.693, 0.931, 8.453], [2.25, 4.224, 3.541], [0.078, 3.403, 8.133], [7.815, 3.964, 6.518], [7.146, 0.968, 5.006]], "O": [[9.975, 9.308, 2.243], [6.175, 1.715, 9.683], [8.25, 2.704, 5.068], [3.833, 5.162, 7.521], [3.268, 10.384, 2.228], [3.385, 1.081, 6.406], [10.404, 1.698, 9.084], [9.611, 4.625, 6.825], [0.501, 9.902, 10.311], [5.442, 1.618, 4.048], [0.284, 3.782, 4.506], [9.313, 7.921, 0.094], [1.884, 1.639, 0.635], [8.03, 0.053, 6.818], [5.152, 9.536, 9.996], [9.594, 6.058, 4.592], [9.857, 9.023, 4.821], [7.849, 10.251, 3.69], [1.549, 5.613, 5.891], [7.473, 7.808, 5.931], [3.339, 3.939, 5.213], [4.362, 9.456, 4.555], [4.317, 2.264, 1.602], [6.414, 5.486, 6.958], [7.735, 10.117, 10.056], [6.622, 3.157, 2.362], [7.767, 8.27, 8.359], [2.385, 2.281, 3.242], [7.915, 2.845, 8.162], [3.974, 7.337, 0.725], [1.349, 7.645, 1.028], [8.356, 5.154, 2.349], [4.908, 7.226, 5.738], [6.703, 7.709, 0.342], [5.733, 9.443, 6.849], [2.992, 7.869, 3.053], [0.911, 10.353, 6.669], [7.996, 3.516, 0.249], [2.363, 0.397, 8.768], [6.976, 5.741, 4.496], [10.331, 1.198, 4.546], [5.876, 4.328, 9.155], [1.801, 3.546, 7.479], [3.154, 8.953, 6.944], [2.491, 5.479, 2.131], [8.206, 7.676, 3.126], [9.232, 2.71, 2.572], [6.215, 0.582, 1.634], [1.842, 9.892, 4.3], [5.154, 6.951, 8.855]], "Si": [[3.124, 9.39, 3.501], [2.489, 0.06, 7.186], [1.204, 0.848, 9.792], [2.686, 6.987, 1.723], [5.643, 1.874, 2.47], [5.155, 7.881, 10.212], [5.24, 5.48, 8.183], [7.913, 8.442, 9.956], [6.397, 6.617, 5.727], [8.071, 3.628, 1.883], [9.604, 2.564, 4.164], [6.953, 3.14, 9.448], [4.476, 8.797, 6.035], [2.881, 1.547, 1.91], [8.311, 6.167, 3.607], [7.308, 9.036, 6.993], [0.133, 8.68, 0.874], [6.212, 0.289, 0.064], [8.905, 9.116, 3.477], [0.503, 10.205, 5.109], [0.062, 5.082, 5.538], [2.66, 4.505, 6.566]]}}, "run_times": ["a learned potential's quench at 7 K/ps in LAMMPS, 4 melts to a run, 4 runs (398 to 400 atoms): 3,291 to 4,667 s each on 4 vCPUs (AMD EPYC, Intel Xeon).", "a learned potential's quench of 6 small cells in LAMMPS (78 atoms): 223 s on 4 vCPUs (AMD EPYC).", "r²SCAN relaxation, 6 runs (78 to 81 atoms): 28 to 48 s each on 16 vCPUs (Intel Xeon).", "r²SCAN single point, 6 runs (78 to 81 atoms): 6 to 16 s each on 16 vCPUs (AMD EPYC, Intel Xeon).", "HSE06 single point, 6 runs (78 to 81 atoms): 14 to 29 s each on 16 vCPUs (AMD EPYC, Intel Xeon)."]}